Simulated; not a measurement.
{"formula": "RaBrF", "space_group": "P4/nmm", "property": "Bader charges", "method": {"name": "r²SCAN+rVV10, with Bader's analysis of the density", "program": "our DFT code", "known_error": "In our tests on over 100 crystals, our DFT code's and VASP's mean charges of an element differed by 0.01 e in the median, and by about 0.3 e at most, in perchlorates, where our DFT code's match a calculation with all the electrons."}, "notes": ["A Bader charge is not an oxidation state: in a salt it's usually smaller, and in an alloy it also counts how the atoms share the space.", "Our own script averages the atoms' charges, and gives any maximum of the density on a bond between two like atoms of a non-metal or metalloid to those atoms.", "The values leave out spin–orbit coupling.", "The remaining notes are on the crystal's structure and ground state.", "Nearly all the compounds of Ra from which the hull is built are copies of like elements' compounds, so a missing competing phase is likelier than usual.", "The gap of a halide in r²SCAN+rVV10 is typically 25 to 35% too narrow, by our tests.", "With spin–orbit coupling a gap in r²SCAN+rVV10 is usually too narrow, so it needn't be nearer the real one than the gap without."], "structure": {"origin_choice": 2, "cell": {"a": 4.645, "c": 7.5}, "sites": [["Ra", "2c", 0.25, 0.25, 0.1925], ["Br", "2c", 0.25, 0.25, 0.6537], ["F", "2a", 0.75, 0.25, 0]], "relaxed_in": "r²SCAN+rVV10", "starting_structure": "a guess, made by putting other elements into another crystal's structure, with its cell estimated from like compounds, by learned potentials and a fit to DFT's volumes"}, "values": {"mean_charges_e": {"Ra": 1.67, "Br": -0.8, "F": -0.87}, "mean_basin_volumes_Å3": {"Ra": 28.3, "Br": 37.9, "F": 14.7}}, "ground_state": {"method": "r²SCAN+rVV10", "program": "our DFT code", "energy_above_hull_meV_per_atom": 0, "magnetic_order": "none"}, "run_times": {"this_property": ["Our DFT code, r²SCAN+rVV10 single point with Bader charges (6 atoms, 256 k-points): 25 s on 4 vCPUs (Intel Xeon)."]}}